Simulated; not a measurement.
{"material": "Pm-3n W(110) on P-4m2 CdZnTe₂(112) [zincblende (110)]", "family": "metals on semiconductors and insulators", "design": {"substrate": "CdZnTe2", "film": "W Pm-3n", "fit": 1}, "method": "One abrupt interface between two stoichiometric slabs in vacuum, at 0 K, with the film strained to the substrate. Indices are on the axes of each space group's standard setting. Each crystal was relaxed beforehand in r²SCAN+rVV10 in VASP. The learned potential PET-MAD ranked its faces and endings, and with D3 chose the arrangement, and but for magnetic metals and some other magnets set the film's thinning and inner displacements and each slab's far face, which DFT holds as they are. r²SCAN+rVV10 in our DFT code (PAW, 480 eV, dipole correction) relaxed up to 6 Å on each side of the interface, and the same atoms of each slab alone, for up to three pairs of endings. The values are those of the pair with the highest work of separation less the cost of its two cuts, which is the potential's less what the bare slabs gain in DFT. Band edges are those of the unstrained bulk crystals in HSE06, plus any spin–orbit shift from r²SCAN in VASP, lined up by the atoms' potentials in each slab's middle, and followed to the interface along any field there.", "check_against_measurements": {"summary": "The barriers were compared with published measurements on 249 pairs, whatever face was measured and with a pair's two barriers related by its measured gap, and were 0.45 eV off for electrons and 0.53 for holes (root mean square), with the largest misses on wide gaps. Their differences between two substrates under one metal beat predicting none, though for electrons only narrowly without the gaps of over 5 eV, but those between two metals on one substrate didn't: they were 0.44 eV off against 0.38, though 70% of those measured at 0.2 eV or more had the right sign. The works were compared with those of 62 pairs, mostly from liquid drops on ceramics or glass and then raised by 28% (the median by which the solid metals' calculated surface energies exceed their liquids' measured surface tensions), and were 0.76 J/m² too high on average, most of all on nitrides, SiC and diamond, and their differences were worse than predicting none (1.04 against 0.54 J/m²). The dipole is unchecked. Where two metals' barriers were calculated to differ by 0.65 eV or more, the measured difference was typically a third of that, so a ranking of metals is the calculation's, and may not hold in real contacts. The 25 electron barriers that were calculated at 0.6 eV or less, with 1.5 eV or more for holes, were 0.5 eV too low on average. About a fifth of the library was added after this comparison: most of its magnets, ordered alloys and semimetals, every crystal of over 24 atoms, and those with Pr, Nd or a noble gas. Eleven electron barriers with those metals, seven of them Cr's, were then 0.77 eV off, or 0.43 without Cr on BN, which was 2.2 eV too low. Three more were stopped unfinished.", "properties": {"electron barrier": {"bar": "missed, with an error in a change of substrate of 0.63 eV, against a bar of 0.40 and 1.31 for predicting no change", "least_change_taken_as_resolved": "0.65 eV"}, "hole barrier": {"bar": "missed, with an error in a change of substrate of 0.80 eV, against a bar of 0.40 and 1.71 for predicting no change", "least_change_taken_as_resolved": "0.8 eV"}}, "failed": {"a barrier's change between two metals on one substrate": "an error of 0.44 eV, against a bar of 0.40 and 0.38 for predicting no change", "work of separation": "an error in a change of 1.04 J/m², against a bar of 0.45 and 0.54 for predicting no change"}}, "known_limit": "Against measurements of liquid metals on crystals with a gap, this method's works of separation did worse than predicting no change. They are those of ideal, clean faces, and can be many times the measured ones, above all on diamond, SiC and nitrides.", "warnings": ["CdZnTe₂ is a small ordered cell, which stands for a crystal whose mixed atoms are usually disordered. Its gap and band edges may differ from a random one's by a few tenths of an eV.", "Nothing tests how far the two crystals would react in time, or whether this interface could be grown. Other faces, endings or oxygen contents can give very different values."], "caution": "Some of these results are doubtful; see the notes after them.", "substrate": {"formula": "CdZnTe2", "space_group": "P-4m2", "lattice_lengths_A": [4.431, 4.431, 6.381], "face": "(112)", "cells_in_the_ending": 1, "outer_planes_before_relaxing": "CdZnTe₂, CdZnTe₂ at 2.3 Å", "on_the_relaxed_bare_face": "each element's outermost atom lies at a depth of 0.0 Å for Te, 0.9 Å for Cd and 0.9 Å for Zn", "hse06_gap_eV": 1.53, "r2scan_rvv10_gap_without_spin_orbit_coupling_eV": 1.36, "spin_orbit_coupling_included": true, "bare_ionisation_energy_eV": 5.37, "bare_electron_affinity_eV": 3.84}, "film": {"formula": "W", "space_group": "Pm-3n", "lattice_lengths_A": [5.037, 5.037, 5.037], "face": "(110)", "cells_in_the_ending": 1, "outer_planes_before_relaxing": "W₂, W₂ at 0.9 Å, W₂ at 1.8 Å, W₂ at 2.7 Å", "note": "The lattice lengths are the unstrained crystal's, and the bare levels the strained film's.", "bare_work_function_eV": 4.79}, "fit": "3 cells of W(110) on 2 of CdZnTe₂(112), with [1-11] along [11-1], in 112.1 Å² and 176 atoms; the film is strained by +2.5% and +1.6% in the plane and −1.4% along its normal", "values": {"electron_barrier_eV": 0.69, "hole_barrier_eV": 0.84, "work_of_separation_J_per_m2": 2.18, "shortest_distance_across_A": 2.65, "interface_dipole_eV": 0.26}, "standard_errors": {}, "definitions": {"electron_barrier_eV": "The substrate's conduction edge less the Fermi level.", "hole_barrier_eV": "The Fermi level less the substrate's valence edge.", "work_of_separation_J_per_m2": "The energy to part the interface into two relaxed slabs, with the film still strained.", "shortest_distance_across_A": "The shortest distance between an atom of the substrate and one of the film.", "interface_dipole_eV": "How far joining raises the film's levels against the substrate's, from where a common vacuum level puts them."}, "search": ["the learned potential PET-MAD, with D3's dispersion, relaxed 48 placings of 2 pairs of endings, and has a work of separation of 2.08 J/m² for this one", "CdZnTe₂ ends, before relaxing and in one cell of its face, in CdZnTe₂, CdZnTe₂ at 2.3 Å", "W ends, before relaxing and in one cell of its face, in W₂, W₂ at 0.9 Å, W₂ at 1.8 Å, W₂ at 2.7 Å", "CdZnTe₂'s indices are on its ordered cell's axes, and its (112) is the (110) face of its parent zincblende"], "other_endings": ["in the same DFT with W ending in W, W₂ at 0.9 Å, W₂ at 1.8 Å, W₂ at 2.7 Å (the cut goes through a plane of W₂, and leaves it partly filled, with W), which ranks 0.18 J/m² behind: electron barrier 0.44 eV, hole barrier 1.09 eV, dipole −0.12 eV and work of separation 2.12 J/m², with a bare work function of 4.16 eV for W and W–Zn nearest across (its joined cell's furthest atom, of Cd, moved 2.47 Å; less sure, for a rearranged joined cell)"], "bonding": "shortest distance across 2.65 Å (W–Zn, the film's atom first); contacts within 1.17 times their covalent radii and 0.7 Å of both atoms' shortest: W–Zn 7.1 per nm² at 2.65–3.32 Å, W–Te 11.6 per nm² at 2.72–3.01 Å, W–Cd 9.8 per nm² at 2.74–3.40 Å", "structure": {"cell_A": [[0.0, 8.943, 0.0], [-12.531, 0.0, 0.0], [0.0, 0.0, 48.0]], "symbols": "Te Cd Zn Te Te Cd Zn Te Te Cd Zn Te Te Cd Zn Te Te Cd Zn Te Te Cd Zn Te Te Cd Zn Te Te Cd Zn Te Te Cd Zn Te Te Cd Zn Te Te Cd Zn Te Te Cd Zn Te Te Cd Zn Te Te Cd Zn Te Te Cd Zn Te Te Cd Zn Te Te Cd Zn Te Te Cd Zn Te Te Cd Zn Te Te Cd Zn Te W W W W W W W W W W W W W W W W W W W W W W W W W W W W W W W W W W W W W W W W W W W W W W W W W W W W W W W W W W W W W W W W W W W W W W W W W W W W W W W W W W W W W W W W W W W W W W W W", "substrate_atoms": 80, "positions_from_the_learned_potential_A": [[-4.73, 8.49, 6.53], [-3.59, 1.92, 7.35], [-3.58, 6.33, 7.39], [-4.94, 4.25, 6.7], [-1.54, 6.3, 8.98], [-6.18, 8.62, 8.94], [-6.24, 4.15, 8.98], [-1.52, 2.0, 9.18], [-4.7, 4.1, 11.16], [-3.13, 6.42, 11.28], [-3.13, 1.95, 11.28], [-4.7, 8.75, 11.37], [-1.57, 1.9, 13.42], [-6.27, 4.23, 13.51], [-6.27, 8.7, 13.51], [-1.57, 6.56, 13.6], [-4.7, 8.65, 15.65], [-3.13, 2.03, 15.75], [-3.13, 6.5, 15.75], [-4.7, 4.36, 15.84], [-1.57, 6.45, 17.89], [-6.27, 8.78, 17.98], [-6.27, 4.31, 17.98], [-1.57, 2.17, 18.07], [-4.7, 4.26, 20.12], [-3.13, 6.59, 20.22], [-3.13, 2.11, 20.22], [-4.7, 8.92, 20.31], [-1.94, 1.97, 22.6], [-6.07, 4.32, 22.59], [-6.22, 8.9, 22.46], [-1.51, 6.71, 22.49], [-4.95, 8.76, 24.81], [-4.13, 2.13, 26.43], [-3.23, 6.81, 24.4], [-4.48, 4.57, 24.97], [-1.94, 7.12, 26.77], [-6.08, 7.75, 27.3], [-4.62, 5.13, 27.65], [-0.76, 2.62, 27.6], [-11.0, 8.49, 6.53], [-9.85, 1.92, 7.35], [-9.84, 6.33, 7.39], [-11.21, 4.25, 6.7], [-7.8, 6.3, 8.98], [-12.44, 8.62, 8.94], [-12.51, 4.15, 8.98], [-7.78, 2.0, 9.18], [-10.97, 4.1, 11.16], [-9.4, 6.42, 11.28], [-9.4, 1.95, 11.28], [-10.96, 8.75, 11.37], [-7.83, 1.9, 13.42], [0.0, 4.23, 13.51], [0.0, 8.7, 13.51], [-7.83, 6.56, 13.6], [-10.96, 8.65, 15.65], [-9.4, 2.03, 15.75], [-9.4, 6.5, 15.75], [-10.96, 4.36, 15.84], [-7.83, 6.45, 17.89], [0.0, 8.78, 17.98], [0.0, 4.31, 17.98], [-7.83, 2.17, 18.07], [-10.96, 4.26, 20.12], [-9.4, 6.59, 20.22], [-9.4, 2.11, 20.22], [-10.96, 8.92, 20.31], [-7.75, 2.09, 22.32], [-0.32, 4.14, 22.2], [-0.21, 0.07, 22.26], [-7.63, 6.66, 22.42], [-10.89, 8.78, 24.25], [-9.39, 2.19, 24.57], [-9.45, 6.57, 24.21], [-11.01, 4.45, 24.38], [-8.24, 5.69, 26.66], [-11.41, 8.06, 26.77], [-11.58, 4.94, 26.83], [-7.57, 1.89, 26.77], [-11.36, 1.83, 41.47], [-0.92, 3.32, 41.45], [-10.82, 4.89, 40.77], [-7.76, 4.75, 40.77], [-9.26, 2.63, 40.04], [-0.95, 1.05, 40.04], [-11.87, 3.37, 39.07], [-10.87, 0.31, 39.07], [-9.28, 4.82, 38.2], [-11.37, 6.31, 38.2], [-0.42, 1.83, 37.34], [-9.8, 1.85, 37.34], [-11.37, 8.55, 36.45], [-11.38, 4.08, 36.45], [-9.8, 6.32, 35.57], [-8.77, 3.33, 35.57], [-11.37, 1.84, 34.69], [-0.93, 3.33, 34.7], [-10.86, 4.82, 33.83], [-7.71, 4.83, 33.83], [-9.28, 2.6, 32.95], [-0.93, 1.11, 32.94], [-11.87, 3.35, 32.04], [-10.86, 0.35, 32.07], [-9.27, 4.83, 31.23], [-11.37, 6.31, 31.28], [-0.41, 1.83, 30.32], [-9.75, 1.89, 30.34], [-11.27, 8.67, 29.48], [-11.38, 3.99, 29.36], [-9.99, 6.16, 28.75], [-8.61, 3.59, 28.7], [-3.01, 4.81, 41.47], [-5.09, 6.31, 41.45], [-2.46, 7.87, 40.77], [-11.93, 7.73, 40.77], [-0.9, 5.61, 40.04], [-5.13, 4.03, 40.04], [-3.52, 6.35, 39.07], [-2.52, 3.29, 39.07], [-0.93, 7.8, 38.2], [-3.02, 0.35, 38.2], [-4.6, 4.81, 37.34], [-1.44, 4.83, 37.34], [-3.02, 2.59, 36.45], [-3.02, 7.06, 36.45], [-1.45, 0.36, 35.57], [-0.41, 6.31, 35.57], [-3.02, 4.82, 34.69], [-5.11, 6.31, 34.7], [-2.5, 7.8, 33.83], [-11.89, 7.81, 33.83], [-0.94, 5.56, 32.94], [-5.11, 4.08, 32.94], [-3.53, 6.32, 32.02], [-2.53, 3.3, 32.01], [-0.94, 7.81, 31.23], [-3.01, 0.36, 31.21], [-4.64, 4.78, 30.3], [-1.41, 4.87, 30.35], [-2.98, 2.75, 29.28], [-3.06, 6.86, 29.31], [-1.55, 0.14, 28.72], [-0.18, 6.5, 28.79], [-7.19, 7.79, 41.47], [-9.27, 0.34, 41.45], [-6.64, 1.91, 40.77], [-3.58, 1.77, 40.77], [-5.08, 8.59, 40.04], [-9.31, 7.01, 40.04], [-7.69, 0.39, 39.07], [-6.7, 6.27, 39.07], [-5.1, 1.84, 38.2], [-7.19, 3.33, 38.2], [-8.77, 7.79, 37.34], [-5.62, 7.81, 37.34], [-7.2, 5.57, 36.45], [-7.2, 1.1, 36.45], [-5.62, 3.34, 35.57], [-4.59, 0.35, 35.57], [-7.19, 7.8, 34.69], [-9.29, 0.35, 34.7], [-6.68, 1.84, 33.83], [-3.54, 1.85, 33.83], [-5.11, 8.53, 32.94], [-9.27, 7.06, 32.96], [-7.7, 0.37, 32.05], [-6.68, 6.29, 32.01], [-5.13, 1.83, 31.24], [-7.2, 3.33, 31.21], [-8.8, 7.75, 30.37], [-5.6, 7.82, 30.3], [-7.13, 5.66, 29.27], [-7.35, 0.87, 29.35], [-5.85, 2.95, 28.8], [-4.23, 0.56, 28.87]], "relaxed_positions_A": [[-4.73, 8.49, 6.53], [-3.59, 1.92, 7.35], [-3.58, 6.33, 7.39], [-4.94, 4.25, 6.7], [-1.54, 6.3, 8.98], [-6.18, 8.62, 8.94], [-6.24, 4.15, 8.98], [-1.52, 2.0, 9.18], [-4.7, 4.1, 11.16], [-3.13, 6.42, 11.28], [-3.13, 1.95, 11.28], [-4.7, 8.75, 11.37], [-1.57, 1.9, 13.42], [-6.27, 4.23, 13.51], [-6.27, 8.7, 13.51], [-1.57, 6.56, 13.6], [-4.7, 8.65, 15.65], [-3.13, 2.03, 15.75], [-3.13, 6.5, 15.75], [-4.7, 4.36, 15.84], [-1.57, 6.45, 17.89], [-6.27, 8.78, 17.98], [-6.27, 4.31, 17.98], [-1.57, 2.17, 18.07], [-4.7, 4.26, 20.12], [-3.13, 6.59, 20.22], [-3.13, 2.11, 20.22], [-4.7, 8.92, 20.31], [-1.94, 1.98, 22.59], [-6.03, 4.31, 22.63], [-6.22, 8.91, 22.49], [-1.51, 6.72, 22.48], [-4.95, 8.75, 24.84], [-3.97, 2.08, 26.46], [-3.31, 6.79, 24.34], [-4.46, 4.54, 24.99], [-2.01, 7.09, 26.77], [-6.12, 7.76, 27.4], [-4.58, 5.2, 27.69], [-0.74, 2.67, 27.61], [-11.0, 8.49, 6.53], [-9.85, 1.92, 7.35], [-9.84, 6.33, 7.39], [-11.21, 4.25, 6.7], [-7.8, 6.3, 8.98], [-12.44, 8.62, 8.94], [-12.51, 4.15, 8.98], [-7.78, 2.0, 9.18], [-10.97, 4.1, 11.16], [-9.4, 6.42, 11.28], [-9.4, 1.95, 11.28], [-10.96, 8.75, 11.37], [-7.83, 1.9, 13.42], [0.0, 4.23, 13.51], [0.0, 8.7, 13.51], [-7.83, 6.56, 13.6], [-10.96, 8.65, 15.65], [-9.4, 2.03, 15.75], [-9.4, 6.5, 15.75], [-10.96, 4.36, 15.84], [-7.83, 6.45, 17.89], [0.0, 8.78, 17.98], [0.0, 4.31, 17.98], [-7.83, 2.17, 18.07], [-10.96, 4.26, 20.12], [-9.4, 6.59, 20.22], [-9.4, 2.11, 20.22], [-10.96, 8.92, 20.31], [-7.74, 2.1, 22.31], [-0.32, 4.15, 22.21], [-0.22, 0.09, 22.26], [-7.61, 6.65, 22.4], [-10.9, 8.79, 24.26], [-9.39, 2.2, 24.57], [-9.47, 6.58, 24.17], [-10.99, 4.46, 24.38], [-8.21, 5.73, 26.64], [-11.44, 8.13, 26.79], [-11.44, 4.84, 26.86], [-7.53, 1.91, 26.75], [-11.4, 1.83, 41.45], [-0.95, 3.32, 41.44], [-10.85, 4.88, 40.76], [-7.79, 4.75, 40.76], [-9.29, 2.63, 40.02], [-0.99, 1.05, 40.03], [-11.91, 3.36, 39.05], [-10.91, 0.31, 39.05], [-9.32, 4.82, 38.18], [-11.41, 6.31, 38.19], [-0.45, 1.82, 37.33], [-9.83, 1.85, 37.33], [-11.41, 8.55, 36.44], [-11.41, 4.07, 36.44], [-9.84, 6.31, 35.55], [-8.8, 3.32, 35.55], [-11.41, 1.84, 34.68], [-0.97, 3.32, 34.68], [-10.89, 4.81, 33.81], [-7.75, 4.82, 33.81], [-9.32, 2.59, 32.92], [-0.96, 1.09, 32.93], [-11.91, 3.34, 32.04], [-10.89, 0.36, 32.07], [-9.31, 4.84, 31.21], [-11.41, 6.32, 31.26], [-0.42, 1.85, 30.32], [-9.83, 1.86, 30.33], [-11.39, 8.54, 29.51], [-11.38, 4.06, 29.4], [-9.96, 6.17, 28.69], [-8.69, 3.53, 28.64], [-3.05, 4.81, 41.45], [-5.13, 6.3, 41.44], [-2.5, 7.87, 40.76], [-11.97, 7.73, 40.76], [-0.94, 5.61, 40.02], [-5.16, 4.03, 40.03], [-3.55, 6.35, 39.05], [-2.55, 3.29, 39.05], [-0.96, 7.8, 38.18], [-3.05, 0.34, 38.19], [-4.63, 4.81, 37.33], [-1.48, 4.83, 37.33], [-3.05, 2.58, 36.44], [-3.06, 7.05, 36.44], [-1.48, 0.35, 35.55], [-0.45, 6.3, 35.55], [-3.05, 4.82, 34.68], [-5.15, 6.31, 34.68], [-2.54, 7.79, 33.81], [-11.93, 7.8, 33.81], [-0.98, 5.55, 32.92], [-5.15, 4.08, 32.92], [-3.58, 6.32, 32.01], [-2.55, 3.3, 32.0], [-0.99, 7.81, 31.21], [-3.05, 0.39, 31.19], [-4.65, 4.78, 30.3], [-1.49, 4.88, 30.34], [-3.0, 2.73, 29.24], [-3.09, 6.98, 29.31], [-1.56, 0.13, 28.7], [-0.23, 6.45, 28.73], [-7.22, 7.79, 41.45], [-9.31, 0.34, 41.44], [-6.67, 1.9, 40.76], [-3.62, 1.77, 40.76], [-5.12, 8.59, 40.02], [-9.34, 7.01, 40.03], [-7.73, 0.38, 39.05], [-6.73, 6.27, 39.05], [-5.14, 1.84, 38.18], [-7.23, 3.32, 38.19], [-8.81, 7.79, 37.33], [-5.65, 7.81, 37.33], [-7.23, 5.56, 36.44], [-7.23, 1.09, 36.44], [-5.66, 3.33, 35.55], [-4.62, 0.34, 35.55], [-7.23, 7.8, 34.68], [-9.32, 0.34, 34.68], [-6.72, 1.83, 33.81], [-3.57, 1.84, 33.81], [-5.14, 8.53, 32.92], [-9.3, 7.06, 32.93], [-7.74, 0.36, 32.03], [-6.72, 6.28, 32.0], [-5.18, 1.83, 31.22], [-7.25, 3.31, 31.19], [-8.82, 7.77, 30.32], [-5.67, 7.81, 30.31], [-7.2, 5.55, 29.28], [-7.36, 0.94, 29.32], [-5.81, 3.0, 28.76], [-4.36, 0.61, 28.91]], "largest_force_eV_per_A": 0.069}, "notes_on_the_results": {"warnings": ["The joined cell has rearranged, moving an atom of Zn in CdZnTe₂ by 2.0 Å, and another search could end elsewhere.", "The crystals have begun to react or mix, and the values include that. These atoms have lost at least half of their shortest bonds to their own crystal, and are bonded to the other: 2 Te of CdZnTe₂ (from Cd to W)."]}, "run_times": ["structure search with the learned potential PET-MAD and D3 (176 atoms): 453 s on 16 vCPUs (AMD EPYC).", "r²SCAN+rVV10 potentials and edges of a bulk crystal in our DFT code (4 atoms): 5 s on 16 vCPUs (AMD EPYC).", "HSE06 band edges of a bulk crystal in our DFT code (4 atoms): 8 s on 16 vCPUs (AMD EPYC).", "r²SCAN+rVV10 relaxation of a slab in our DFT code, 5 runs (80 to 176 atoms): 35 to 3,765 s each on 16 vCPUs (AMD EPYC, Intel Xeon).", "r²SCAN+rVV10 single point of a slab in our DFT code, 2 runs (176 atoms): 335 to 679 s each on 60 vCPUs (AMD EPYC, Intel Xeon).", "r²SCAN+rVV10 single point of a slab in our DFT code, 3 runs (80 to 96 atoms): 122 to 168 s each on 16 vCPUs (AMD EPYC)."]}